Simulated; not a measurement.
{"title": "Ordered monolayers of R–PO(OH)₂ (R = dodecyl) on bare Ti(0001)", "method": "Plane-wave PAW DFT in VASP 6.6.1, at 0 K with no vibrations. rev-vdW-DF2 relaxed the structures, and r²SCAN+rVV10, optB88-vdW and BEEF-vdW are single points on those. The three vdW-DFs use VASP's recommended PAW datasets at 500 eV, and r²SCAN+rVV10 harder ones at 600 eV. The single points have real-space projectors, a dipole correction and on a metal a finer mesh of k-points than the relaxations. Smearing is Gaussian, of 0.15 eV on a metal and otherwise 0.03, and energies are extrapolated to none. At each density, rigid molecules with extended chains were packed from random starts, the learned potential PET-MAD-S with D3 relaxed and varied the best of those, and DFT relaxed the lowest few. The free molecule is the lowest of up to four conformers, with its chain extended. A second search on the potential began from the lowest arrangements of the heads and their protons that it had found with ethyl tails.", "known_errors": "This kind of calculation missed our marks against measured monolayers, each of which was compared at its measured density, or else at the one with the lowest energy per molecule. For 33 layers the change of work function was off by 0.5 to 0.6 eV (69 to 87%, by the functional), mostly too negative, which is about as poor as guessing one value. Only 8 of those were measured from a clean face, and there rev-vdW-DF2 was off by 0.4 eV (56%). The tilts of 22 were off by 23° (109%), mostly too large. The thicknesses of 13 were off by 18%, and the densities of 18 by 19%, both mostly too small. The energies are unchecked. A second, harder search of 55 random layers found a packing over 0.1 eV lower for 3 of them, by up to 0.3 eV (16%). It moved their changes of work function, which depend strongly on the packing, by about 0.14 eV (12%) on average, and by up to 1.6 eV. Finer k-points moved 16 layers' energies by at most 0.02 eV (0.3% on average). The layer is a perfect crystal with at most three molecules in its cell, on a flat face. So small a cell can space the heads unevenly, which overstates a layer's crowding. A real layer has disordered chains, domains and pinholes, and may rebuild the face, as thiolates do on Cu, Ag and Au by binding adatoms. The search started from the stated form of the head, with acidic protons free to move, so another form may be lower. No barrier to forming the layer, or to its falling apart, was calculated. The energies leave out the entropy that a gas loses on binding, and any solvent, so they don't by themselves say which density forms. ", "face": {"name": "bare Ti(0001)", "made": "The slab was cut from the bulk crystal, with 4 atomic layers. The lowest 2 are held at the bulk's places. It keeps the lattice constants of r²SCAN+rVV10, and was relaxed again in each layer's own cell.", "caveat": "This slab's lowest state is magnetic in r²SCAN+rVV10, and more weakly so in RPBE, which wasn't checked against a measurement. The values here are with no spin."}, "molecule": {"formula": "C₁₂H₂₇O₃P", "smiles": "OP(=O)(O)CCCCCCCCCCCC", "R": "dodecyl"}, "equation": "R–PO(OH)₂ → RPO₃H* + ½ H₂", "notation": "* marks what is on the face, and a negative energy is downhill from the clean face and the gas. A tilt is from the face's normal, and the thickness runs from the clean face's highest atom to each molecule's highest, both other than H, and is averaged over the cell's molecules. The change of work function is that of the vacuum level over the face, against that under the slab.", "layers": [{"molecules_per_nm²": 4.49, "area_per_molecule_Å²": 22.3, "molecules_in_the_cell": 1, "k_points": "9×9", "energy_of_the_equation_per_molecule_eV": {"rev-vdW-DF2": -4.79, "r²SCAN+rVV10": -5.15, "optB88-vdW": -5.36, "BEEF-vdW": -4.14}, "energy_per_area_in_rev-vdW-DF2_eV_per_nm²": -21.5, "change_of_work_function_eV": {"rev-vdW-DF2": -2.15, "r²SCAN+rVV10": -2.4, "optB88-vdW": -2.13, "BEEF-vdW": -2.03}, "work_function_of_the_clean_slab_eV": {"rev-vdW-DF2": 4.6, "r²SCAN+rVV10": 4.62, "optB88-vdW": 4.58, "BEEF-vdW": 4.53}, "tilt_of_each_tail_degrees": [37], "thickness_Å": 15.4, "gauche_bonds_within_the_cell's_tails": 0, "each_molecule's_bonds_to_the_face_Å": ["O–Ti 2.12, O–Ti 2.14, O–Ti 2.22, O–Ti 2.23"], "packings_relaxed_with_the_potential": 234, "DFT's_other_packings_above_it_eV_per_molecule": [0.0, 0.04, 0.04, 0.39], "doubts": ["Some of these results are doubtful; see the notes after them."], "notes_on_the_results": {"doubts": ["A run with spin in rev-vdW-DF2, on the relaxations' k-points, kept 1.8 μB a cell, which the values leave out."]}}, {"molecules_per_nm²": 3.85, "area_per_molecule_Å²": 26.0, "molecules_in_the_cell": 2, "k_points": "4×8", "energy_of_the_equation_per_molecule_eV": {"rev-vdW-DF2": -4.72, "r²SCAN+rVV10": -5.05, "optB88-vdW": -5.27, "BEEF-vdW": -4.09}, "energy_per_area_in_rev-vdW-DF2_eV_per_nm²": -18.2, "change_of_work_function_eV": {"rev-vdW-DF2": -2.06, "r²SCAN+rVV10": -2.32, "optB88-vdW": -2.05, "BEEF-vdW": -1.98}, "work_function_of_the_clean_slab_eV": {"rev-vdW-DF2": 4.57, "r²SCAN+rVV10": 4.62, "optB88-vdW": 4.58, "BEEF-vdW": 4.53}, "tilt_of_each_tail_degrees": [46, 46], "thickness_Å": 13.6, "gauche_bonds_within_the_cell's_tails": 0, "each_molecule's_bonds_to_the_face_Å": ["O–Ti 2.06, O–Ti 2.17, O–Ti 2.20, O–Ti 2.35", "O–Ti 2.10, O–Ti 2.15, O–Ti 2.21, O–Ti 2.33"], "packings_relaxed_with_the_potential": 240, "DFT's_other_packings_above_it_eV_per_molecule": [0.45], "doubts": ["Some of these results are doubtful; see the notes after them."], "notes_on_the_results": {"doubts": ["Another packing fell 0.96 eV a molecule lower in rev-vdW-DF2, as an acidic H went to a metal atom, or came free, so this layer may not last.", "A run with spin in rev-vdW-DF2, on the relaxations' k-points, kept 3.6 μB a cell, which the values leave out."]}}, {"molecules_per_nm²": 3.37, "area_per_molecule_Å²": 29.7, "molecules_in_the_cell": 1, "k_points": "7×8", "energy_of_the_equation_per_molecule_eV": {"rev-vdW-DF2": -4.8, "r²SCAN+rVV10": -5.11, "optB88-vdW": -5.34, "BEEF-vdW": -4.25}, "energy_per_area_in_rev-vdW-DF2_eV_per_nm²": -16.2, "change_of_work_function_eV": {"rev-vdW-DF2": -1.87, "r²SCAN+rVV10": -2.12, "optB88-vdW": -1.86, "BEEF-vdW": -1.8}, "work_function_of_the_clean_slab_eV": {"rev-vdW-DF2": 4.6, "r²SCAN+rVV10": 4.63, "optB88-vdW": 4.58, "BEEF-vdW": 4.53}, "tilt_of_each_tail_degrees": [52], "thickness_Å": 12.4, "gauche_bonds_within_the_cell's_tails": 0, "each_molecule's_bonds_to_the_face_Å": ["O–Ti 2.06, O–Ti 2.18, O–Ti 2.21, O–Ti 2.35"], "packings_relaxed_with_the_potential": 236, "doubts": ["Some of these results are doubtful; see the notes after them."], "notes_on_the_results": {"doubts": ["A run with spin in rev-vdW-DF2, on the relaxations' k-points, kept 2.5 μB a cell, which the values leave out."]}}], "between_the_densities": {"molecules_per_nm²_with_the_lowest_energy_per_molecule": {"rev-vdW-DF2": 3.37, "r²SCAN+rVV10": 4.49, "optB88-vdW": 4.49, "BEEF-vdW": 3.37}, "one_density_is_within_0.05_eV_of_the_lowest_in_every_method": true, "energy_of_each_added_molecule_eV": {"from 3.37 to 3.85 per nm²": {"rev-vdW-DF2": -4.2, "r²SCAN+rVV10": -4.6, "optB88-vdW": -4.8, "BEEF-vdW": -3.0}, "from 3.85 to 4.49 per nm²": {"rev-vdW-DF2": -5.3, "r²SCAN+rVV10": -5.7, "optB88-vdW": -5.9, "BEEF-vdW": -4.4}}, "note": "An added molecule's energy is a small difference between two layers, which magnifies their errors several times."}, "structure_of_one_layer": {"molecules_per_nm²": 4.49, "cell_Å": [[4.391, 2.535, 0.0], [-4.391, 2.535, 0.0], [0.0, 0.0, 48.0]], "atoms_Å": ["Ti 0.00 1.69 1.00 held", "Ti 1.46 0.85 3.31 held", "Ti -0.13 1.76 5.65", "Ti -2.96 3.33 7.66", "Ti 2.93 1.69 1.00 held", "Ti 0.00 3.38 3.31 held", "Ti -1.36 4.38 5.76", "Ti 0.16 3.33 7.82", "Ti -2.93 1.69 1.00 held", "Ti -1.46 0.85 3.31 held", "Ti 1.52 4.14 5.63", "Ti 2.98 3.44 8.28", "O -1.41 2.92 9.21", "P -1.64 3.76 10.53", "O -1.52 5.26 10.26", "O -3.06 3.33 11.11", "C -0.47 3.23 11.77", "C -0.46 4.01 13.09", "C 0.79 3.65 13.88", "C 0.95 4.41 15.20", "C 2.25 4.06 15.92", "C 2.46 4.79 17.24", "C 3.78 4.42 17.92", "C 4.01 5.13 19.25", "C 5.33 4.75 19.92", "C 5.57 5.43 21.26", "C 6.90 5.05 21.91", "C 7.13 5.71 23.26", "H -3.75 3.27 10.38", "H -0.64 2.15 11.93", "H 0.52 3.32 11.27", "H -1.37 3.78 13.67", "H -0.47 5.09 12.89", "H 1.67 3.86 13.24", "H 0.81 2.56 14.08", "H 0.09 4.19 15.87", "H 0.91 5.50 15.01", "H 3.10 4.27 15.24", "H 2.28 2.97 16.10", "H 1.62 4.58 17.92", "H 2.44 5.89 17.06", "H 4.62 4.65 17.23", "H 3.81 3.33 18.08", "H 3.17 4.91 19.94", "H 3.98 6.23 19.10", "H 6.17 4.99 19.23", "H 5.36 3.65 20.06", "H 4.74 5.18 21.95", "H 5.53 6.53 21.13", "H 6.93 3.95 22.03", "H 7.72 5.30 21.22", "H 8.10 5.43 23.70", "H 6.35 5.43 23.99", "H 7.11 6.81 23.17"]}, "run_times": ["rev-vdW-DF2 relaxation of a molecule in VASP, with the learned potential PET-MAD-S choosing the steps, 4 runs (43 atoms): 391 to 605 s each on 32 vCPUs (AMD EPYC, Intel Xeon).", "single points of a molecule in VASP, in rev-vdW-DF2, optB88-vdW, BEEF-vdW (43 atoms): 412 s on 32 vCPUs (AMD EPYC).", "single points of a molecule in VASP, in r²SCAN+rVV10 (43 atoms): 683 s on 32 vCPUs (AMD EPYC).", "rev-vdW-DF2 relaxation of a molecule in VASP, with the learned potential PET-MAD-S choosing the steps (2 atoms): 160 s on 8 vCPUs (AMD EPYC).", "single points of a molecule in VASP, in rev-vdW-DF2, optB88-vdW, BEEF-vdW (2 atoms): 206 s on 8 vCPUs (AMD EPYC).", "single points of a molecule in VASP, in r²SCAN+rVV10 (2 atoms): 183 s on 8 vCPUs (AMD EPYC).", "search over packings with the learned potential PET-MAD-S and D3, 12 runs (24 to 58 atoms): 139 to 443 s each on 16 vCPUs (AMD EPYC, Intel Xeon).", "rev-vdW-DF2 relaxation in VASP, with the learned potential PET-MAD-S choosing the steps, 11 runs (54 to 112 atoms): 1,173 to 22,713 s each on 32 vCPUs (AMD EPYC, Intel Xeon).", "rev-vdW-DF2 relaxation in VASP, with the learned potential PET-MAD-S choosing the steps, 6 runs (12 to 28 atoms): 1,045 to 3,791 s each on 16 vCPUs (AMD EPYC, Intel Xeon).", "single points in VASP, in rev-vdW-DF2, optB88-vdW, BEEF-vdW, 3 runs (54 to 112 atoms): 1,943 to 5,246 s each on 32 vCPUs (AMD EPYC).", "single points in VASP, in r²SCAN+rVV10, 6 runs (12 to 112 atoms): 5,276 to 19,002 s each on 32 vCPUs (AMD EPYC).", "single points in VASP, in rev-vdW-DF2, with spin, 3 runs (54 to 112 atoms): 958 to 2,897 s each on 32 vCPUs (AMD EPYC).", "single points in VASP, in rev-vdW-DF2, optB88-vdW, BEEF-vdW, 3 runs (12 to 28 atoms): 2,264 to 5,267 s each on 16 vCPUs (AMD EPYC, Intel Xeon).", "search over packings with the learned potential PET-MAD-S and D3, 6 runs (52 to 112 atoms): 330 to 1,088 s each on 32 vCPUs (AMD EPYC, Intel Xeon)."]}